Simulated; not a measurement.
{"material": "Pnma Ir₂Si(001) on Pnma Sr₂Ge(001)", "family": "metals on semiconductors and insulators", "design": {"substrate": "Sr2Ge", "film": "Ir2Si", "fit": 1}, "method": "One abrupt interface between two stoichiometric slabs in vacuum, at 0 K, with the film strained to the substrate. Indices are on the axes of each space group's standard setting. Each crystal was relaxed beforehand in r²SCAN+rVV10 in VASP. The learned potential PET-MAD ranked its faces and endings, and with D3 chose the arrangement, and but for magnetic metals and some other magnets set the film's thinning and inner displacements and each slab's far face, which DFT holds as they are. r²SCAN+rVV10 in our DFT code (PAW, 480 eV, dipole correction) relaxed up to 6 Å on each side of the interface, and the same atoms of each slab alone, for up to three pairs of endings. The values are those of the pair with the highest work of separation less the cost of its two cuts, which is the potential's less what the bare slabs gain in DFT. Band edges are those of the unstrained bulk crystals in HSE06, plus any spin–orbit shift from r²SCAN in VASP, lined up by the atoms' potentials in each slab's middle, and followed to the interface along any field there.", "check_against_measurements": {"summary": "The barriers were compared with published measurements on 249 pairs, whatever face was measured and with a pair's two barriers related by its measured gap, and were 0.45 eV off for electrons and 0.53 for holes (root mean square), with the largest misses on wide gaps. Their differences between two substrates under one metal beat predicting none, though for electrons only narrowly without the gaps of over 5 eV, but those between two metals on one substrate didn't: they were 0.44 eV off against 0.38, though 70% of those measured at 0.2 eV or more had the right sign. The works were compared with those of 62 pairs, mostly from liquid drops on ceramics or glass and then raised by 28% (the median by which the solid metals' calculated surface energies exceed their liquids' measured surface tensions), and were 0.76 J/m² too high on average, most of all on nitrides, SiC and diamond, and their differences were worse than predicting none (1.04 against 0.54 J/m²). The dipole is unchecked. Where two metals' barriers were calculated to differ by 0.65 eV or more, the measured difference was typically a third of that, so a ranking of metals is the calculation's, and may not hold in real contacts. The 25 electron barriers that were calculated at 0.6 eV or less, with 1.5 eV or more for holes, were 0.5 eV too low on average. About a fifth of the library was added after this comparison: most of its magnets, ordered alloys and semimetals, every crystal of over 24 atoms, and those with Pr, Nd or a noble gas. Eleven electron barriers with those metals, seven of them Cr's, were then 0.77 eV off, or 0.43 without Cr on BN, which was 2.2 eV too low. Three more were stopped unfinished.", "properties": {"electron barrier": {"bar": "missed, with an error in a change of substrate of 0.63 eV, against a bar of 0.40 and 1.31 for predicting no change", "least_change_taken_as_resolved": "0.65 eV"}, "hole barrier": {"bar": "missed, with an error in a change of substrate of 0.80 eV, against a bar of 0.40 and 1.71 for predicting no change", "least_change_taken_as_resolved": "0.8 eV"}}, "failed": {"a barrier's change between two metals on one substrate": "an error of 0.44 eV, against a bar of 0.40 and 0.38 for predicting no change", "work of separation": "an error in a change of 1.04 J/m², against a bar of 0.45 and 0.54 for predicting no change"}}, "known_limit": "Against measurements of liquid metals on crystals with a gap, this method's works of separation did worse than predicting no change. They are those of ideal, clean faces, and can be many times the measured ones, above all on diamond, SiC and nitrides.", "warnings": ["Nothing tests how far the two crystals would react in time, or whether this interface could be grown. Other faces, endings or oxygen contents can give very different values."], "substrate": {"formula": "Sr2Ge", "space_group": "Pnma", "lattice_lengths_A": [8.11, 5.14, 9.569], "face": "(001)", "cells_in_the_ending": 1, "outer_planes_before_relaxing": "Sr, SrGe at 0.8 Å, SrGe at 2.5 Å", "on_the_relaxed_bare_face": "each element's outermost atom lies at a depth of 0.0 Å for Sr and 0.8 Å for Ge", "hse06_gap_eV": 0.78, "r2scan_rvv10_gap_without_spin_orbit_coupling_eV": 0.64, "spin_orbit_coupling_included": true, "bare_ionisation_energy_eV": 2.68, "bare_electron_affinity_eV": 1.9}, "film": {"formula": "Ir2Si", "space_group": "Pnma", "lattice_lengths_A": [5.265, 3.976, 7.646], "face": "(001)", "cells_in_the_ending": 1, "outer_planes_before_relaxing": "IrSi, Ir at 1.0 Å, Ir at 1.7 Å, IrSi at 2.6 Å", "on_the_relaxed_bare_face": "each element's outermost atom lies at a depth of 0.0 Å for Ir and 0.1 Å for Si", "note": "The lattice lengths are the unstrained crystal's, and the bare levels the strained film's.", "bare_work_function_eV": 5.18}, "fit": "2 cells of Ir₂Si(001) on 1 of Sr₂Ge(001), with [100] along [010], in 41.7 Å² and 78 atoms; the film is strained by +2.0% and −2.4% in the plane and +0.6% along its normal", "values": {"electron_barrier_eV": 0.51, "hole_barrier_eV": 0.27, "work_of_separation_J_per_m2": 2.26, "shortest_distance_across_A": 2.48, "interface_dipole_eV": 2.77}, "standard_errors": {}, "definitions": {"electron_barrier_eV": "The substrate's conduction edge less the Fermi level.", "hole_barrier_eV": "The Fermi level less the substrate's valence edge.", "work_of_separation_J_per_m2": "The energy to part the interface into two relaxed slabs, with the film still strained.", "shortest_distance_across_A": "The shortest distance between an atom of the substrate and one of the film.", "interface_dipole_eV": "How far joining raises the film's levels against the substrate's, from where a common vacuum level puts them."}, "search": ["the learned potential PET-MAD, with D3's dispersion, relaxed 32 placings, and has a work of separation of 2.36 J/m² for this one", "Sr₂Ge ends, before relaxing and in one cell of its face, in Sr, SrGe at 0.8 Å, SrGe at 2.5 Å", "Ir₂Si ends, before relaxing and in one cell of its face, in IrSi, Ir at 1.0 Å, Ir at 1.7 Å, IrSi at 2.6 Å"], "other_endings": [], "bonding": "shortest distance across 2.48 Å (Ir–Ge, the film's atom first); contacts within 1.17 times their covalent radii and 0.7 Å of both atoms' shortest: Ir–Ge 2.4 per nm² at 2.48 Å, Si–Ge 2.4 per nm² at 2.70 Å, Ir–Sr 12.0 per nm² at 2.98–3.43 Å, Si–Sr 7.2 per nm² at 2.99–3.31 Å", "structure": {"cell_A": [[5.14, 0.0, 0.0], [0.0, 8.11, 0.0], [0.0, 0.0, 51.2]], "symbols": "Sr Ge Sr Sr Ge Sr Sr Ge Sr Sr Ge Sr Sr Ge Sr Sr Ge Sr Sr Ge Sr Sr Ge Sr Sr Ge Sr Sr Ge Sr Ir Si Ir Ir Si Ir Ir Si Ir Ir Si Ir Ir Si Ir Ir Si Ir Ir Si Ir Ir Si Ir Ir Si Ir Ir Si Ir Ir Si Ir Ir Si Ir Ir Si Ir Ir Si Ir Ir Si Ir Ir Si Ir", "substrate_atoms": 30, "positions_from_the_learned_potential_A": [[3.86, 3.68, 6.7], [1.28, 2.04, 7.5], [1.28, 7.03, 7.34], [3.85, 1.11, 9.1], [3.85, 6.03, 9.14], [1.28, 3.96, 9.95], [1.29, 7.96, 11.39], [3.86, 2.06, 12.09], [3.86, 5.29, 12.31], [1.29, 2.82, 13.82], [1.29, 6.05, 14.04], [3.86, 0.15, 14.74], [3.86, 4.21, 16.17], [1.29, 2.0, 16.88], [1.29, 6.88, 17.1], [3.86, 1.23, 18.6], [3.86, 6.11, 18.82], [1.29, 3.9, 19.53], [1.29, 7.96, 20.96], [3.86, 2.06, 21.66], [3.86, 5.29, 21.88], [1.29, 2.82, 23.39], [1.29, 6.05, 23.61], [3.86, 0.14, 24.33], [3.88, 4.02, 25.71], [1.28, 1.86, 26.32], [1.29, 6.87, 26.76], [3.84, 0.97, 28.38], [3.88, 5.83, 28.44], [1.36, 3.98, 28.81], [0.68, 4.33, 44.5], [3.08, 4.33, 44.39], [4.3, 6.36, 43.77], [1.79, 6.36, 43.03], [0.65, 4.34, 42.16], [3.38, 4.33, 41.95], [5.04, 6.36, 40.88], [2.65, 6.36, 40.69], [1.53, 4.34, 39.88], [4.11, 4.34, 39.16], [0.09, 6.37, 38.38], [2.47, 6.36, 38.2], [0.83, 4.34, 37.04], [3.2, 4.34, 36.86], [4.32, 6.37, 36.08], [1.76, 6.38, 35.32], [0.66, 4.36, 34.52], [3.39, 4.35, 34.37], [5.05, 6.34, 33.22], [2.68, 6.35, 33.02], [1.58, 4.39, 32.14], [4.23, 4.37, 31.3], [0.22, 6.41, 30.64], [2.58, 6.41, 30.49], [0.68, 0.28, 44.5], [3.08, 0.28, 44.39], [4.3, 2.31, 43.77], [1.79, 2.31, 43.03], [0.65, 0.28, 42.16], [3.38, 0.28, 41.95], [5.04, 2.31, 40.88], [2.65, 2.31, 40.69], [1.53, 0.28, 39.88], [4.11, 0.28, 39.16], [0.09, 2.32, 38.38], [2.47, 2.31, 38.2], [0.83, 0.28, 37.04], [3.2, 0.28, 36.86], [4.32, 2.31, 36.08], [1.75, 2.31, 35.38], [0.64, 0.28, 34.51], [3.4, 0.29, 34.36], [5.06, 2.35, 33.28], [2.62, 2.33, 33.16], [1.56, 0.23, 32.19], [4.2, 0.21, 31.44], [0.3, 2.21, 30.96], [2.72, 2.27, 30.81]], "relaxed_positions_A": [[3.86, 3.68, 6.7], [1.28, 2.04, 7.5], [1.28, 7.03, 7.34], [3.85, 1.11, 9.1], [3.85, 6.03, 9.14], [1.28, 3.96, 9.95], [1.29, 7.96, 11.39], [3.86, 2.06, 12.09], [3.86, 5.29, 12.31], [1.29, 2.82, 13.82], [1.29, 6.05, 14.04], [3.86, 0.15, 14.74], [3.86, 4.21, 16.17], [1.29, 2.0, 16.88], [1.29, 6.88, 17.1], [3.86, 1.23, 18.6], [3.86, 6.11, 18.82], [1.29, 3.9, 19.53], [1.29, 7.96, 20.96], [3.86, 2.06, 21.66], [3.86, 5.29, 21.88], [1.29, 2.82, 23.39], [1.29, 6.05, 23.61], [3.85, 0.14, 24.3], [3.87, 4.03, 25.7], [1.26, 1.86, 26.33], [1.27, 6.89, 26.79], [3.83, 0.98, 28.36], [3.87, 5.83, 28.47], [1.32, 3.99, 28.79], [0.69, 4.34, 44.52], [3.09, 4.34, 44.4], [4.31, 6.36, 43.78], [1.8, 6.37, 43.05], [0.66, 4.34, 42.18], [3.39, 4.34, 41.97], [5.05, 6.37, 40.9], [2.66, 6.37, 40.71], [1.54, 4.34, 39.9], [4.12, 4.34, 39.17], [0.1, 6.38, 38.39], [2.48, 6.37, 38.22], [0.84, 4.34, 37.05], [3.21, 4.34, 36.87], [4.33, 6.37, 36.09], [1.77, 6.38, 35.33], [0.66, 4.36, 34.53], [3.4, 4.36, 34.39], [5.06, 6.34, 33.22], [2.71, 6.36, 33.0], [1.61, 4.38, 32.18], [4.25, 4.36, 31.3], [0.23, 6.42, 30.63], [2.57, 6.41, 30.51], [0.69, 0.28, 44.52], [3.09, 0.28, 44.4], [4.31, 2.31, 43.78], [1.8, 2.31, 43.05], [0.66, 0.29, 42.18], [3.39, 0.28, 41.97], [5.05, 2.31, 40.9], [2.66, 2.31, 40.71], [1.54, 0.29, 39.9], [4.12, 0.28, 39.17], [0.1, 2.32, 38.39], [2.48, 2.31, 38.22], [0.84, 0.29, 37.05], [3.21, 0.28, 36.87], [4.33, 2.32, 36.09], [1.77, 2.31, 35.37], [0.65, 0.28, 34.53], [3.42, 0.28, 34.38], [5.04, 2.36, 33.29], [2.63, 2.33, 33.16], [1.58, 0.26, 32.23], [4.22, 0.22, 31.41], [0.31, 2.21, 30.97], [2.69, 2.28, 30.81]], "largest_force_eV_per_A": 0.015}, "run_times": ["structure search with the learned potential PET-MAD and D3 (78 atoms): 124 s on 16 vCPUs (AMD EPYC).", "r²SCAN+rVV10 potentials and edges of a bulk crystal in our DFT code (12 atoms): 7 s on 16 vCPUs (AMD EPYC).", "HSE06 band edges of a bulk crystal in our DFT code (12 atoms): 15 s on 16 vCPUs (Intel Xeon).", "r²SCAN+rVV10 relaxation of a slab in our DFT code, 3 runs (30 to 78 atoms): 28 to 176 s each on 16 vCPUs (AMD EPYC, Intel Xeon).", "r²SCAN+rVV10 single point of a slab in our DFT code, 3 runs (30 to 78 atoms): 31 to 201 s each on 16 vCPUs (AMD EPYC)."]}